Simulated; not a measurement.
{"formula": "Ba2Bi2O7", "space_group": "Imma", "property": "lattice thermal conductivity", "of": {"temperature_K": 300}, "method": {"name": "the phonons' Boltzmann equation with three-phonon, four-phonon and isotope scattering, and wave-like tunnelling between branches, on forces from r²SCAN", "program": "The DFT code, phono3py 4.13 and FourPhonon 1.3, with our own scripts for the force constants", "known_error": "In our test of r²SCAN near 300 K on 44 crystals that are bonded in three dimensions, it lay typically 13% above single crystals' measured values and 50% above polycrystals', and one in ten was off by a factor of 2."}, "notes": ["The crystal is taken as perfectly ordered, and any mixing of its elements on one kind of site, as in a solid solution, would usually lower the conductivity, and greatly if their masses differ widely.", "The conductivity is a mean over directions, for the perfect lattice as it is at 0 K, whether or not that survives to this temperature.", "The force constants were fitted to the forces in 64 randomly displaced supercells, with Born charges found by perturbation theory with r²SCAN.", "The strongest bonds set the cubic forces' share, which says little of a loosely held atom.", "The carriers' medians are weighted by the heat that each mode carries, and that of the free path needn't be the product of the other two. These medians follow whichever modes still carry the heat, so more scattering can raise them.", "Branches are counted from the lowest at each wavevector.", "The phonons' mesh has 250 wavevectors, and a listed mode's share of the heat is that of all its equivalent wavevectors together. The modes nearest Γ also stand for the longer waves that the mesh misses, so their shares, and those of the lowest frequencies, depend on the mesh.", "Tunnelling between branches is in the conductivity, and is left out of the shares of the heat and of the medians.", "The grains' walls are taken to scatter every phonon. The values by axis within one grain have the bulk crystal's tunnelling.", "An element's sites are numbered in the order in which the structure lists them.", "Wavevectors q are in the reciprocal axes of the conventional cell.", "The vibrations are calculated without spin–orbit coupling, which can shift them with such heavy atoms."], "values": {"conductivity_W_per_m_K": 2.9, "conductivity_by_axis_W_per_m_K": {"a": 3.0, "b": 3.3, "c": 2.4}, "isotopically_pure_conductivity_W_per_m_K": 2.9, "conductivity_in_100_nm_grains_W_per_m_K": 2.0, "conductivity_by_axis_within_one_100_nm_grain_W_per_m_K": {"a": 2.1, "b": 2.2, "c": 1.7}, "frequency_below_which_heat_is_carried_in_100_nm_grains_cm-1": {"50%": 63, "90%": 250}, "percent_of_heat_by_the_lowest_three_branches_in_100_nm_grains": 44, "lattice_thermal_diffusivity_mm2_per_s": 1.4, "isochoric_heat_capacity_MJ_per_m3_K": 2.12, "heat_carriers": {"median_free_path_nm": 38, "median_speed_km_per_s": 2.4, "median_lifetime_ps": 13, "percent_of_heat_capacity_that_carries_half_the_heat": 0.46}, "frequency_below_which_heat_is_carried_cm-1": {"50%": 40, "90%": 148}, "percent_of_heat_by_frequency_cm-1": {"0 to 50": 59, "50 to 100": 24, "100 to 150": 8, "150 to 200": 2, "200 to 250": 1, "250 to 300": 2, "over 300": 5}, "percent_of_heat_by_branch": {"1": 21, "2": 27, "3": 13, "4": 2, "5": 4, "6": 4, "7 to 66": 30}, "modes_that_carry_the_most_heat": [{"branch": 3, "at": "q = (0, 1/5, 0)", "equivalent_wavevectors": 2, "frequency_cm-1": 29, "speed_km_per_s": 4.7, "lifetime_ps": 47, "percent_of_heat": 5.0}, {"branch": 2, "at": "q = (1/5, 1/5, 0)", "equivalent_wavevectors": 4, "frequency_cm-1": 26, "speed_km_per_s": 2.4, "lifetime_ps": 66, "percent_of_heat": 4.5}, {"branch": 2, "at": "q = (0, 1/5, 0)", "equivalent_wavevectors": 2, "frequency_cm-1": 19, "speed_km_per_s": 3.0, "lifetime_ps": 100, "percent_of_heat": 4.5}, {"branch": 3, "at": "q = (1/5, 0, 0)", "equivalent_wavevectors": 2, "frequency_cm-1": 42, "speed_km_per_s": 4.7, "lifetime_ps": 26, "percent_of_heat": 4.5}, {"branch": 2, "at": "q = (0, 1/5, 1/5)", "equivalent_wavevectors": 4, "frequency_cm-1": 26, "speed_km_per_s": 2.5, "lifetime_ps": 54, "percent_of_heat": 3.9}, {"branch": 1, "at": "q = (0, 0, 1/5)", "equivalent_wavevectors": 2, "frequency_cm-1": 20, "speed_km_per_s": 2.3, "lifetime_ps": 77, "percent_of_heat": 3.2}, {"branch": 2, "at": "q = (1/5, 0, 0)", "equivalent_wavevectors": 2, "frequency_cm-1": 25, "speed_km_per_s": 2.9, "lifetime_ps": 43, "percent_of_heat": 2.8}, {"branch": 6, "at": "q = (1/5, 1/5, 1/5)", "equivalent_wavevectors": 8, "frequency_cm-1": 63, "speed_km_per_s": 3.8, "lifetime_ps": 7.9, "percent_of_heat": 2.5}], "heat_capacity_weighted_anharmonic_linewidth_percent_of_frequency": 3.3, "cubic_forces_at_classical_thermal_displacements_percent_of_harmonic": 17, "four_phonon_percent_of_heat_carrying_phonons_scattering": 11, "tunnelling_percent_of_conductivity": 15}, "structure": {"cell": {"a": 8.011, "b": 11.038, "c": 8.175}, "sites": [["Ba", "4a", 0, 0, 0], ["Ba", "4c", 0.25, 0.25, 0.25], ["Bi", "4b", 0, 0, 0.5], ["Bi", "4d", 0.25, 0.25, 0.75], ["O", "4e", 0, 0.25, 0.8512], ["O", "8h", 0, 0.0915, 0.2851], ["O", "16j", 0.204, 0.1192, 0.5673]], "relaxed_in": "r²SCAN", "starting_structure": "a guess, made by putting other elements into another crystal's structure, and relaxing or resizing it with learned potentials"}, "ground_state": {"method": "r²SCAN", "program": "dft", "energy_above_hull_meV_per_atom": 0, "magnetic_order": "none"}, "notes_on_the_results": {"notes": ["The conductivity would be 12% higher without four-phonon scattering, and unchanged in the relaxation-time approximation.", "Our own correction for the longest sound waves, which phono3py's mesh samples poorly, gives 16% of the conductivity.", "Tunnelling isn't calculated again for the mean values without four-phonon scattering, with one isotope of each element and in grains, but is held at 0.43 W/(m K).", "By the fitted force constants, the lowest optical mode at Γ is 45 cm⁻¹, with 88% of its kinetic energy on Ba (48% on Ba2 and 40% on Ba1); and the lowest mode of the waves that double the cell, at q = (1/2, 1/2, 0), is 47 cm⁻¹, moving the atoms mostly along c, with 81% of its kinetic energy on Ba (68% on Ba2 and 13% on Ba1) and 15% on Bi.", "A separate calculation of its harmonic spectrum, by frozen waves, found no imaginary mode at its own wavevectors.", "The remaining notes are on the crystal's structure and ground state.", "At its size, the gap in r²SCAN is typically 20 to 40% too narrow, by our tests, and can be under half the real one."]}, "run_times": {"this_property": ["Drawing of randomly displaced supercells: 2 s on 4 vCPUs (Intel Xeon).", "r²SCAN single point, 68 runs: from 8 s (66 atoms, 4 k-points) to 96 s (110 atoms, 12 k-points) on 16 vCPUs, summing to 26 min.", "r²SCAN DFPT permittivity and Born charges with their ground state (22 atoms, 4×4×4 k-mesh, further k-points of its own for the field's response): 86 s on 16 vCPUs (AMD EPYC).", "phono3py and FourPhonon, phonon Boltzmann transport with three-phonon scattering and randomly sampled four-phonon processes, after a fit of force constants to given forces (22 atoms, 250 three-phonon q-points): 4.9 min on 16 vCPUs (AMD EPYC).", "Together these used 8.5 vCPU-hours."]}}